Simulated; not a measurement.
{"property": "segregation of a dopant, solute or vacancy to a planar fault", "host": "Rh", "host_structure": "fcc", "fault": "top of the slip by 1/6[1 1 -2] on (1 1 1)", "guest": "Mn on a site of Rh", "series": ["Guests on sites of Rh at the top of the slip by 1/6[1 1 -2] on (1 1 1) in fcc Rh"], "definition": "A segregation energy is that of the cell with the guest at a site, less that with it at the reference, 9.9 Å from the fault's middle. A negative one means that the fault binds the guest. The crystal has slipped by 0.56 of the vector, where its energy is highest, so a negative one lowers the barrier to slip.", "method": "r²SCAN, with plane waves and PAW, in a fixed periodic cell of 120 sites, in which the faults lie 22 Å apart and the guest 9.3 Å from its images. The learned potential PET-MAD, which knows no charge, relaxed 15 starts, with the guest or its neighbours pushed off each site. r²SCAN relaxed every atom, from each ideal site, keeping each start's symmetry, with each atomic plane's centre held sideways. The plane waves faded out smoothly about a cutoff of 480 eV, with Gaussian smearing of 0.2 eV, and energies are taken to zero width. It was relaxed on 4×4×1 k-points, and its energy is on 7×7×2. The DFT code's search for lower electronic states ran on each final structure, on the coarser mesh, and included magnetic ones. PBEsol and RPBE repeated the main sites as single points on r²SCAN's structures, at 360 and 360 eV. The structures were scaled by 0.995 for PBEsol and 1.014 for RPBE, which brings the pure host to that functional's own volume. There is no spin–orbit coupling, and no vibration or temperature. Neighbours are listed out to 3.28 Å, or to 1.22 times the nearest one's distance if that is more.", "known_errors": "These segregation energies haven't been checked against measurements. Wider or longer cells, or denser k-meshes, moved the energies of ten substitutional solutes in nonmagnetic elemental metals by 0.005 eV (5%) on average, and at most by 0.02. Larger cells weren't tried in compounds. A search with three times the starts and no symmetry changed one of 13 cases drawn at random, none of them an interstitial, by over 0.01 eV. That was Ni in TiN, by 0.06, which can leave its site in several directions. A metal's expansion is an estimate, corrected by the finer mesh's stress and a guessed stiffness, and can differ by 0.05 Å from its relaxed structure's.", "doubts": ["Some of these results are doubtful; see the notes after them."], "segregation_energy_on_the_site_nearest_the_fault's_middle_eV": {"r2SCAN": -0.064, "PBEsol": -0.021, "RPBE": -0.04}, "agreement": "The methods agree on the sign. They span 0.043, or 103% of their mean size.", "sites": [{"height_ang": -1.14, "segregation_energy_eV": {"r2SCAN": -0.064, "PBEsol": -0.021, "RPBE": -0.04}, "r2SCAN": {"without_the_guest": {"neighbours_ang": "2 Rh at 2.649, 3 Rh at 2.680, 6 Rh at 2.688, 1 Rh at 3.193", "bader_charge_e": -0.01}, "neighbours_ang": "2 Rh at 2.630, 2 Rh at 2.670, 4 Rh at 2.688, 2 Rh at 2.692, 1 Rh at 2.720, 1 Rh at 3.164", "move_off_the_site_ang": 0.03, "bader_charge_e": 0.89, "moment_muB": 3.7, "segregation_on_the_coarser_mesh_eV": -0.069}}, {"height_ang": -3.32, "segregation_energy_eV": {"r2SCAN": -0.055, "PBEsol": -0.058, "RPBE": -0.05}, "r2SCAN": {"without_the_guest": {"neighbours_ang": "3 Rh at 2.680, 9 Rh at 2.687", "bader_charge_e": 0.01}, "neighbours_ang": "2 Rh at 2.667, 6 Rh at 2.678, 1 Rh at 2.681, 3 Rh at 2.690", "move_off_the_site_ang": 0.01, "bader_charge_e": 0.9, "moment_muB": 3.62, "segregation_on_the_coarser_mesh_eV": -0.064}}, {"height_ang": -5.52, "segregation_energy_eV": {"r2SCAN": 0.017}, "r2SCAN": {"without_the_guest": {"neighbours_ang": "12 Rh at 2.687", "bader_charge_e": 0.0}, "neighbours_ang": "6 Rh at 2.680, 5 Rh at 2.684, 1 Rh at 2.688", "move_off_the_site_ang": 0.0, "bader_charge_e": 0.9, "moment_muB": 3.61, "segregation_on_the_coarser_mesh_eV": 0.013}}, {"height_ang": -7.71, "segregation_energy_eV": {"r2SCAN": 0.013}, "r2SCAN": {"without_the_guest": {"neighbours_ang": "12 Rh at 2.688", "bader_charge_e": 0.0}, "neighbours_ang": "6 Rh at 2.680, 6 Rh at 2.687", "move_off_the_site_ang": 0.0, "bader_charge_e": 0.9, "moment_muB": 3.63, "segregation_on_the_coarser_mesh_eV": 0.013}}, {"height_ang": -9.91, "role": "the reference", "stands_at_eV": 0.0, "r2SCAN": {"without_the_guest": {"neighbours_ang": "12 Rh at 2.688", "bader_charge_e": 0.0}, "neighbours_ang": "6 Rh at 2.681, 6 Rh at 2.687", "move_off_the_site_ang": 0.0, "bader_charge_e": 0.9, "moment_muB": 3.63}}], "change_in_the_fault's_energy_for_each_percent_of_those_sites_mJ_per_m2": {"about": "It's an estimate for dilute guests spread at random, with no segregation. One part sums the energies on the 6 atomic planes of Rh nearest the fault, and is uncertain by about 2.0, from the reference alone. The other is from the fault's own stress, as each per cent changes the lattice by +0%, taken as alike along all axes.", "r2SCAN": -5.2, "its_parts": {"from_the_sites": -5.2, "from_the_lattice": 0.0}}, "relaxation_volume_at_the_reference_from_the_cell's_pressure_r2SCAN_ang3": 0.0, "clean_fault_r2SCAN": {"energy_mJ_per_m2": 496, "expansion_along_the_normal_ang": 0.06, "volume_for_each_site_ang3": 13.77}, "perfect_crystal_r2SCAN": {"space_group": "Fm-3m (225)", "unstrained_cell_to_which_the_indices_refer": {"a_ang": 3.801, "b_ang": 3.801, "c_ang": 3.801, "alpha": 90.0, "beta": 90.0, "gamma": 90.0}, "bulk_modulus_at_fixed_shape_and_sites_GPa": 281}, "structures_r2SCAN": {"about": "The atoms are those nearest the guest, in Å from it, with z along the fault's normal.", "cell_ang": [[8.063, -4.655, 0.0], [0.0, 9.311, 0.0], [-0.591, 1.21, 22.007]], "at_a_height_of_-1.14_ang": ["Mn 0.000 0.000 0.000", "Rh -0.602 1.216 2.253", "Rh 0.751 -1.129 2.254", "Rh 2.670 -0.006 -0.028", "Rh 1.329 2.316 -0.028", "Rh -1.344 -2.325 -0.037", "Rh -2.685 0.000 -0.038", "Rh 1.328 -0.780 -2.205", "Rh -0.013 1.541 -2.205", "Rh 1.328 -2.341 -0.032", "Rh -1.364 2.321 -0.034", "Rh -1.353 -0.781 -2.227", "Rh -1.939 -1.119 2.236", "Rh 2.079 1.201 2.248", "Rh 2.672 1.543 -2.207", "Rh -0.008 -3.104 -2.210", "Rh -2.693 1.546 -2.210", "Rh -0.601 -3.451 2.247", "Rh -3.290 1.206 2.247", "Rh 0.743 3.531 2.248", "Rh 3.429 -1.121 2.249", "Rh -0.601 -0.346 4.423", "Rh -1.946 3.530 2.250", "Rh 2.085 -3.450 2.250", "Rh 4.024 2.323 -0.025", "Rh 4.018 -2.334 -0.030", "Rh -0.012 4.648 -0.031", "Rh 4.021 -0.782 -2.211", "Rh 2.681 -3.107 -2.212", "Rh -1.350 3.876 -2.213"], "at_the_reference": ["Mn 0.000 0.000 0.000", "Rh -1.340 -2.320 0.000", "Rh 1.341 -2.320 0.001", "Rh 1.340 2.321 0.000", "Rh 2.681 0.001 0.000", "Rh -2.681 0.001 0.000", "Rh -1.340 2.322 -0.001", "Rh 1.342 -0.773 -2.194", "Rh 0.000 -1.549 2.195", "Rh -1.342 -0.774 -2.195", "Rh -1.341 0.776 2.195", "Rh 0.000 1.551 -2.194", "Rh 1.343 0.777 2.195", "Rh 0.000 -3.097 -2.190", "Rh 2.683 1.550 -2.190", "Rh -2.683 -1.548 2.191", "Rh 2.683 -1.548 2.190", "Rh -2.683 1.550 -2.190", "Rh 0.000 3.099 2.190", "Rh -2.690 -3.101 -2.194", "Rh 0.000 -4.654 0.000", "Rh 4.032 -0.778 -2.193", "Rh -4.031 -2.327 0.000", "Rh 0.000 -1.550 -4.390", "Rh 1.342 -3.880 2.194", "Rh 2.690 -3.101 -2.193", "Rh -4.031 0.780 2.193", "Rh 1.343 0.776 -4.390", "Rh 2.690 3.103 2.194", "Rh -1.341 3.882 -2.194"]}, "notes_on_the_results": {"doubts": ["In PBEsol the largest moments at the main sites are 2.81, 2.97 and 2.78 μB, unlike r²SCAN's, so its energies are of another magnetic state."]}, "run_times": ["r²SCAN relaxation of the perfect crystal, in the DFT code (1 atoms): 13 s on 8 vCPUs (AMD EPYC).", "r²SCAN single points of the perfect crystal, in the DFT code (10 atoms): 175 s on 8 vCPUs (AMD EPYC).", "r²SCAN relaxations and single points along a slip, in the DFT code, 2 runs (10 atoms): 179 to 1,861 s each on 16 vCPUs (AMD EPYC).", "a search of a guest's sites and forms on the learned potential PET-MAD (120 atoms): 50 s on 16 vCPUs (AMD EPYC).", "r²SCAN runs of the wide cell without a guest, in the DFT code, 2 runs (120 atoms): 527 to 1,125 s each on 16 vCPUs (AMD EPYC, Intel Xeon).", "r²SCAN relaxation and single point of a guest at one site, in the DFT code, 5 runs (120 atoms): 1,455 to 4,065 s each on 32 vCPUs (AMD EPYC, AMD EPYC 9755, Intel Xeon).", "PBEsol search for the perfect crystal's volume, in the DFT code (1 atoms): 7 s on 8 vCPUs (AMD EPYC).", "PBEsol single points on r²SCAN's structures, in the DFT code, 3 runs (120 atoms): 730 to 1,182 s each on 32 vCPUs (AMD EPYC 9755, Intel Xeon).", "RPBE search for the perfect crystal's volume, in the DFT code (1 atoms): 8 s on 8 vCPUs (AMD EPYC).", "RPBE single points on r²SCAN's structures, in the DFT code, 3 runs (120 atoms): 913 to 1,192 s each on 32 vCPUs (AMD EPYC 9755, Intel Xeon)."]}